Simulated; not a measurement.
{"material": "Fd-3m TiW(100) [bcc (100)] on R-3m CuAlO₂(01-12)", "family": "metals on semiconductors and insulators", "design": {"substrate": "CuAlO2", "film": "TiW", "fit": 1}, "method": "One abrupt interface between two stoichiometric slabs in vacuum, at 0 K, with the film strained to the substrate. Indices are on the axes of each space group's standard setting. Each crystal was relaxed beforehand in r²SCAN+rVV10 in VASP. The learned potential PET-MAD ranked its faces and endings, and with D3 chose the arrangement, and but for magnetic metals and some other magnets set the film's thinning and inner displacements and each slab's far face, which DFT holds as they are. r²SCAN+rVV10 in our DFT code (PAW, 480 eV, dipole correction) relaxed up to 6 Å on each side of the interface, and the same atoms of each slab alone, for up to three pairs of endings. The values are those of the pair with the highest work of separation less the cost of its two cuts, which is the potential's less what the bare slabs gain in DFT. Band edges are those of the unstrained bulk crystals in HSE06, plus any spin–orbit shift from r²SCAN in VASP, lined up by the atoms' potentials in each slab's middle, and followed to the interface along any field there.", "check_against_measurements": {"summary": "The barriers were compared with published measurements on 249 pairs, whatever face was measured and with a pair's two barriers related by its measured gap, and were 0.45 eV off for electrons and 0.53 for holes (root mean square), with the largest misses on wide gaps. Their differences between two substrates under one metal beat predicting none, though for electrons only narrowly without the gaps of over 5 eV, but those between two metals on one substrate didn't: they were 0.44 eV off against 0.38, though 70% of those measured at 0.2 eV or more had the right sign. The works were compared with those of 62 pairs, mostly from liquid drops on ceramics or glass and then raised by 28% (the median by which the solid metals' calculated surface energies exceed their liquids' measured surface tensions), and were 0.76 J/m² too high on average, most of all on nitrides, SiC and diamond, and their differences were worse than predicting none (1.04 against 0.54 J/m²). The dipole is unchecked. Where two metals' barriers were calculated to differ by 0.65 eV or more, the measured difference was typically a third of that, so a ranking of metals is the calculation's, and may not hold in real contacts. The 25 electron barriers that were calculated at 0.6 eV or less, with 1.5 eV or more for holes, were 0.5 eV too low on average. About a fifth of the library was added after this comparison: most of its magnets, ordered alloys and semimetals, every crystal of over 24 atoms, and those with Pr, Nd or a noble gas. Eleven electron barriers with those metals, seven of them Cr's, were then 0.77 eV off, or 0.43 without Cr on BN, which was 2.2 eV too low. Three more were stopped unfinished.", "properties": {"electron barrier": {"bar": "missed, with an error in a change of substrate of 0.63 eV, against a bar of 0.40 and 1.31 for predicting no change", "least_change_taken_as_resolved": "0.65 eV"}, "hole barrier": {"bar": "missed, with an error in a change of substrate of 0.80 eV, against a bar of 0.40 and 1.71 for predicting no change", "least_change_taken_as_resolved": "0.8 eV"}}, "failed": {"a barrier's change between two metals on one substrate": "an error of 0.44 eV, against a bar of 0.40 and 0.38 for predicting no change", "work of separation": "an error in a change of 1.04 J/m², against a bar of 0.45 and 0.54 for predicting no change"}}, "known_limit": "Against measurements of liquid metals on crystals with a gap, this method's works of separation did worse than predicting no change. They are those of ideal, clean faces, and can be many times the measured ones, above all on diamond, SiC and nitrides. Our DFT code often warns that a k-mesh, which is shifted off Γ, lacks the crystal's symmetry. For 107 bulk crystals with that warning, the HSE06 gaps were within 0.1 eV of VASP's. Its effect on the slabs is untested.", "warnings": ["TiW is a small ordered cell, which stands for a crystal whose mixed atoms are usually disordered.", "Nothing tests how far the two crystals would react in time, or whether this interface could be grown. Other faces, endings or oxygen contents can give very different values."], "caution": "Some of these results are doubtful; see the notes after them.", "substrate": {"formula": "CuAlO2", "space_group": "R-3m", "lattice_lengths_A": [2.834, 2.834, 16.945], "face": "(01-12)", "cells_in_the_ending": 1, "outer_planes_before_relaxing": "O, CuAl at 0.5 Å, O at 1.0 Å, O at 2.4 Å", "on_the_relaxed_bare_face": "each element's outermost atom lies at a depth of 0.0 Å for O, 0.5 Å for Cu and 0.6 Å for Al", "hse06_gap_eV": 3.5, "r2scan_rvv10_gap_without_spin_orbit_coupling_eV": 2.24, "spin_orbit_coupling_included": true, "bare_ionisation_energy_eV": 5.93, "bare_electron_affinity_eV": 2.43}, "film": {"formula": "TiW", "space_group": "Fd-3m", "lattice_lengths_A": [6.341, 6.341, 6.341], "face": "(100)", "cells_in_the_ending": 1, "outer_planes_before_relaxing": "TiW, TiW at 1.6 Å", "on_the_relaxed_bare_face": "each element's outermost atom lies at a depth of 0.0 Å for Ti and 0.2 Å for W", "note": "The lattice lengths are the unstrained crystal's, and the bare levels the strained film's.", "bare_work_function_eV": 3.75}, "fit": "4 cells of TiW(100) on 5 of CuAlO₂(01-12), with [001] along [20-2-1], in 83.3 Å² and 224 atoms; the film is strained by +3.7% and −0.1% in the plane and −2.3% along its normal", "values": {"electron_barrier_eV": 1.6, "hole_barrier_eV": 1.9, "work_of_separation_J_per_m2": 2.04, "shortest_distance_across_A": 1.9, "interface_dipole_eV": -0.27}, "standard_errors": {}, "definitions": {"electron_barrier_eV": "The substrate's conduction edge less the Fermi level.", "hole_barrier_eV": "The Fermi level less the substrate's valence edge.", "work_of_separation_J_per_m2": "The energy to part the interface into two relaxed slabs, with the film still strained.", "shortest_distance_across_A": "The shortest distance between an atom of the substrate and one of the film.", "interface_dipole_eV": "How far joining raises the film's levels against the substrate's, from where a common vacuum level puts them."}, "search": ["the learned potential PET-MAD, with D3's dispersion, relaxed 32 placings, and has a work of separation of 2.37 J/m² for this one", "CuAlO₂ ends, before relaxing and in one cell of its face, in O, CuAl at 0.5 Å, O at 1.0 Å, O at 2.4 Å", "TiW ends, before relaxing and in one cell of its face, in TiW, TiW at 1.6 Å", "TiW's indices are on its ordered cell's axes, and its (100) is the (100) face of its parent bcc"], "other_endings": [], "bonding": "shortest distance across 1.90 Å (Ti–O, the film's atom first); contacts within 1.17 times their covalent radii and 0.7 Å of both atoms' shortest: Ti–O 4.8 per nm² at 1.90–2.26 Å, W–O 2.4 per nm² at 2.09–2.33 Å, Ti–Cu 8.4 per nm² at 2.50–2.84 Å, W–Cu 10.8 per nm² at 2.54–2.90 Å, Ti–Al 1.2 per nm² at 2.69 Å, W–Al 1.2 per nm² at 3.01 Å", "structure": {"cell_A": [[2.834, 5.881, 0.0], [-11.337, 5.881, 0.0], [0.0, 0.0, 44.8]], "symbols": "O Cu Al O O Cu Al O O Cu Al O O Cu Al O O Cu Al O O Cu Al O O Cu Al O O Cu Al O O Cu Al O O Cu Al O O Cu Al O O Cu Al O O Cu Al O O Cu Al O O Cu Al O O Cu Al O O Cu Al O O Cu Al O O Cu Al O O Cu Al O O Cu Al O O Cu Al O O Cu Al O O Cu Al O O Cu Al O O Cu Al O O Cu Al O O Cu Al O O Cu Al O O Cu Al O O Cu Al O O Cu Al O O Cu Al O O Cu Al O O Cu Al O O Cu Al O O Cu Al O O Cu Al O O Cu Al O O Cu Al O Ti W Ti W Ti W Ti W Ti W Ti W Ti W Ti W Ti W Ti W Ti W Ti W Ti W Ti W Ti W Ti W Ti W Ti W Ti W Ti W Ti W Ti W Ti W Ti W Ti W Ti W Ti W Ti W Ti W Ti W Ti W Ti W", "substrate_atoms": 160, "positions_from_the_learned_potential_A": [[-7.09, 8.7, 7.21], [-7.09, 6.91, 7.7], [-8.5, 9.67, 7.77], [-7.09, 10.97, 8.12], [-8.5, 9.42, 9.61], [-8.5, 7.63, 10.08], [-7.09, 10.59, 10.05], [-8.5, 11.73, 10.56], [-7.09, 10.14, 11.9], [-7.09, 8.35, 12.41], [-8.5, 11.29, 12.41], [-7.09, 6.56, 12.93], [-8.5, 10.82, 14.25], [-8.5, 9.03, 14.77], [-7.09, 6.09, 14.77], [-8.5, 7.24, 15.29], [-9.92, 5.62, 16.61], [-7.09, 9.71, 17.13], [-8.5, 6.77, 17.13], [-7.09, 7.92, 17.65], [-8.5, 6.3, 18.97], [-8.5, 10.4, 19.49], [-7.09, 7.45, 19.49], [-8.51, 8.61, 19.99], [-7.09, 6.98, 21.33], [-9.92, 5.21, 21.75], [-8.52, 8.14, 21.78], [-7.11, 9.31, 22.22], [-8.48, 7.68, 23.63], [-8.5, 5.92, 24.27], [-7.1, 8.92, 23.97], [-8.4, 9.86, 24.86], [-4.25, 8.7, 7.21], [-4.25, 6.91, 7.7], [-5.67, 9.67, 7.77], [-7.09, 5.09, 8.12], [-5.67, 9.42, 9.61], [-5.67, 7.63, 10.08], [-7.09, 4.71, 10.05], [-8.5, 5.85, 10.56], [-7.09, 4.25, 11.9], [-4.25, 8.35, 12.41], [-8.5, 5.41, 12.41], [-4.25, 6.56, 12.93], [-8.5, 4.94, 14.25], [-5.67, 9.03, 14.77], [-4.25, 6.09, 14.77], [-5.67, 7.24, 15.29], [-7.09, 5.62, 16.61], [-7.09, 3.83, 17.13], [-5.67, 6.77, 17.13], [-4.25, 7.92, 17.65], [-5.67, 6.3, 18.97], [-8.5, 4.51, 19.49], [-4.25, 7.45, 19.49], [-5.67, 8.6, 20.0], [-4.25, 6.98, 21.35], [-7.1, 5.18, 21.79], [-5.66, 8.1, 21.82], [-4.26, 9.3, 22.36], [-5.72, 7.72, 23.68], [-6.19, 7.17, 25.6], [-4.29, 8.89, 24.18], [-5.79, 9.99, 24.68], [-4.25, 2.82, 7.21], [-1.42, 6.91, 7.7], [-5.67, 3.79, 7.77], [-4.25, 5.09, 8.12], [-5.67, 3.54, 9.61], [-2.83, 7.63, 10.08], [-4.25, 4.71, 10.05], [-5.67, 5.85, 10.56], [-4.25, 4.25, 11.9], [-4.25, 2.47, 12.41], [-5.67, 5.41, 12.41], [-1.42, 6.56, 12.93], [-5.67, 4.94, 14.25], [-5.67, 3.15, 14.77], [-1.42, 6.09, 14.77], [-2.83, 7.24, 15.29], [-4.25, 5.62, 16.61], [-4.25, 3.83, 17.13], [-2.83, 6.77, 17.13], [-1.42, 7.92, 17.65], [-2.83, 6.3, 18.97], [-5.67, 4.51, 19.49], [-1.42, 7.45, 19.49], [-2.84, 8.6, 20.03], [-1.41, 7.0, 21.36], [-4.25, 5.19, 21.79], [-2.84, 8.11, 21.89], [-4.27, 3.44, 22.37], [-2.85, 7.71, 23.78], [-3.54, 6.19, 25.36], [-4.29, 3.05, 24.18], [-5.73, 4.1, 24.79], [-9.92, 8.7, 7.21], [-9.92, 6.91, 7.7], [-0.0, 3.79, 7.77], [1.42, 5.09, 8.12], [-0.0, 3.54, 9.61], [0.0, 1.75, 10.08], [1.42, 4.71, 10.05], [-0.0, 5.85, 10.56], [1.42, 4.25, 11.9], [-9.92, 8.35, 12.41], [0.0, 5.41, 12.41], [-9.92, 6.56, 12.93], [0.0, 4.94, 14.25], [-0.0, 3.15, 14.77], [-9.92, 6.09, 14.77], [-0.0, 1.36, 15.29], [1.42, 5.62, 16.61], [1.42, 3.83, 17.13], [0.0, 0.89, 17.13], [-9.92, 7.92, 17.65], [-0.0, 0.42, 18.97], [-0.0, 4.51, 19.49], [-9.92, 7.45, 19.49], [0.0, 2.73, 20.03], [-9.92, 7.0, 21.34], [1.42, 5.21, 21.81], [0.0, 2.25, 21.88], [1.44, 3.45, 22.39], [0.03, 1.84, 23.75], [-11.03, 6.28, 25.33], [-9.85, 8.84, 24.2], [0.17, 3.83, 25.16], [-1.42, 2.82, 7.21], [-1.42, 1.03, 7.7], [-2.83, 3.79, 7.77], [-1.42, 5.09, 8.12], [-2.84, 3.54, 9.61], [-2.83, 1.75, 10.08], [-1.42, 4.71, 10.05], [-2.83, 5.85, 10.56], [-1.42, 4.25, 11.9], [-1.42, 2.47, 12.41], [-2.83, 5.41, 12.41], [1.42, 6.56, 12.93], [-2.83, 4.94, 14.25], [-2.83, 3.15, 14.77], [1.42, 6.09, 14.77], [0.0, 7.24, 15.29], [-1.42, 5.62, 16.61], [-1.42, 3.83, 17.13], [0.0, 6.77, 17.13], [-1.42, 2.04, 17.65], [-0.0, 6.3, 18.97], [-2.83, 4.51, 19.49], [-1.42, 1.57, 19.49], [-2.83, 2.73, 20.03], [-1.42, 1.13, 21.37], [-1.4, 5.21, 21.78], [-2.83, 2.26, 21.89], [-1.38, 3.47, 22.38], [-2.82, 1.92, 23.76], [-2.28, 1.3, 25.57], [-1.38, 3.14, 24.18], [-2.85, 4.19, 24.81], [-5.07, 3.0, 37.59], [-2.22, 1.53, 37.37], [-2.94, 3.73, 36.07], [-1.52, 6.67, 36.05], [-2.23, 1.53, 34.5], [-5.06, 3.0, 34.47], [-1.52, 6.68, 32.93], [-2.94, 3.74, 32.92], [-5.08, 3.01, 31.4], [-2.22, 1.52, 31.4], [-2.95, 3.73, 29.88], [-1.51, 6.68, 29.88], [-2.23, 1.49, 28.27], [-4.99, 3.01, 28.32], [-1.53, 6.7, 26.89], [-2.88, 3.78, 26.85], [-10.74, 5.94, 37.59], [-7.89, 4.47, 37.37], [-8.61, 6.67, 36.07], [-7.19, 9.61, 36.05], [-7.9, 4.47, 34.5], [-10.73, 5.94, 34.47], [-7.19, 9.62, 32.93], [-8.61, 6.68, 32.92], [-10.72, 5.93, 31.38], [-7.91, 4.48, 31.38], [-8.6, 6.7, 29.77], [-7.21, 9.64, 29.81], [-7.9, 4.52, 28.28], [-10.76, 5.93, 28.18], [-7.13, 9.85, 26.48], [-8.62, 6.68, 26.9], [-6.49, 7.41, 37.59], [-3.64, 5.94, 37.37], [-4.36, 8.14, 36.07], [-5.77, 5.2, 36.05], [-3.65, 5.94, 34.5], [-6.48, 7.41, 34.47], [-5.77, 5.21, 32.93], [-4.35, 8.15, 32.92], [-6.5, 7.42, 31.39], [-3.66, 5.94, 31.41], [-4.38, 8.14, 29.82], [-5.77, 5.21, 29.85], [-3.66, 5.92, 28.23], [-6.49, 7.44, 28.23], [-5.79, 4.88, 26.53], [-4.26, 8.11, 27.07], [-0.82, 4.47, 37.59], [-9.31, 8.88, 37.37], [1.31, 5.2, 36.07], [-0.1, 2.26, 36.05], [-9.32, 8.88, 34.5], [-0.81, 4.47, 34.47], [-0.11, 2.26, 32.93], [1.31, 5.21, 32.92], [-0.79, 4.46, 31.4], [-9.31, 8.88, 31.38], [1.35, 5.2, 29.79], [-0.11, 2.23, 29.83], [-9.31, 8.87, 28.2], [-0.84, 4.47, 28.35], [-0.1, 2.46, 26.73], [1.14, 5.04, 26.8]], "relaxed_positions_A": [[-7.09, 8.7, 7.21], [-7.09, 6.91, 7.7], [-8.5, 9.67, 7.77], [-7.09, 10.97, 8.12], [-8.5, 9.42, 9.61], [-8.5, 7.63, 10.08], [-7.09, 10.59, 10.05], [-8.5, 11.73, 10.56], [-7.09, 10.14, 11.9], [-7.09, 8.35, 12.41], [-8.5, 11.29, 12.41], [-7.09, 6.56, 12.93], [-8.5, 10.82, 14.25], [-8.5, 9.03, 14.77], [-7.09, 6.09, 14.77], [-8.5, 7.24, 15.29], [-9.92, 5.62, 16.61], [-7.09, 9.71, 17.13], [-8.5, 6.77, 17.13], [-7.09, 7.92, 17.65], [-8.5, 6.3, 18.97], [-8.5, 10.4, 19.49], [-7.09, 7.45, 19.49], [-8.51, 8.61, 19.98], [-7.09, 6.97, 21.31], [-9.91, 5.2, 21.75], [-8.52, 8.13, 21.8], [-7.11, 9.31, 22.24], [-8.48, 7.65, 23.63], [-8.52, 5.89, 24.3], [-7.08, 8.88, 23.99], [-8.38, 9.81, 24.87], [-4.25, 8.7, 7.21], [-4.25, 6.91, 7.7], [-5.67, 9.67, 7.77], [-7.09, 5.09, 8.12], [-5.67, 9.42, 9.61], [-5.67, 7.63, 10.08], [-7.09, 4.71, 10.05], [-8.5, 5.85, 10.56], [-7.09, 4.25, 11.9], [-4.25, 8.35, 12.41], [-8.5, 5.41, 12.41], [-4.25, 6.56, 12.93], [-8.5, 4.94, 14.25], [-5.67, 9.03, 14.77], [-4.25, 6.09, 14.77], [-5.67, 7.24, 15.29], [-7.09, 5.62, 16.61], [-7.09, 3.83, 17.13], [-5.67, 6.77, 17.13], [-4.25, 7.92, 17.65], [-5.67, 6.3, 18.97], [-8.5, 4.51, 19.49], [-4.25, 7.45, 19.49], [-5.67, 8.6, 20.0], [-4.25, 6.98, 21.33], [-7.1, 5.18, 21.78], [-5.66, 8.1, 21.83], [-4.26, 9.3, 22.34], [-5.7, 7.71, 23.67], [-6.13, 7.16, 25.63], [-4.28, 8.88, 24.16], [-5.77, 9.96, 24.73], [-4.25, 2.82, 7.21], [-1.42, 6.91, 7.7], [-5.67, 3.79, 7.77], [-4.25, 5.09, 8.12], [-5.67, 3.54, 9.61], [-2.83, 7.63, 10.08], [-4.25, 4.71, 10.05], [-5.67, 5.85, 10.56], [-4.25, 4.25, 11.9], [-4.25, 2.47, 12.41], [-5.67, 5.41, 12.41], [-1.42, 6.56, 12.93], [-5.67, 4.94, 14.25], [-5.67, 3.15, 14.77], [-1.42, 6.09, 14.77], [-2.83, 7.24, 15.29], [-4.25, 5.62, 16.61], [-4.25, 3.83, 17.13], [-2.83, 6.77, 17.13], [-1.42, 7.92, 17.65], [-2.83, 6.3, 18.97], [-5.67, 4.51, 19.49], [-1.42, 7.45, 19.49], [-2.84, 8.6, 20.01], [-1.41, 7.0, 21.35], [-4.26, 5.18, 21.75], [-2.84, 8.11, 21.89], [-4.26, 3.44, 22.34], [-2.85, 7.72, 23.77], [-3.59, 6.2, 25.41], [-4.29, 3.07, 24.16], [-5.73, 4.12, 24.76], [-9.92, 8.7, 7.21], [-9.92, 6.91, 7.7], [-0.0, 3.79, 7.77], [1.42, 5.09, 8.12], [-0.0, 3.54, 9.61], [0.0, 1.75, 10.08], [1.42, 4.71, 10.05], [-0.0, 5.85, 10.56], [1.42, 4.25, 11.9], [-9.92, 8.35, 12.41], [0.0, 5.41, 12.41], [-9.92, 6.56, 12.93], [0.0, 4.94, 14.25], [0.0, 3.15, 14.77], [-9.92, 6.09, 14.77], [0.0, 1.36, 15.29], [1.42, 5.62, 16.61], [1.42, 3.83, 17.13], [0.0, 0.89, 17.13], [-9.92, 7.92, 17.65], [0.0, 0.42, 18.97], [0.0, 4.51, 19.49], [-9.92, 7.45, 19.49], [0.0, 2.73, 20.02], [-9.92, 6.99, 21.32], [1.42, 5.2, 21.8], [0.01, 2.24, 21.89], [1.44, 3.44, 22.39], [0.02, 1.82, 23.74], [-11.03, 6.27, 25.33], [-9.84, 8.81, 24.21], [0.16, 3.82, 25.12], [-1.42, 2.82, 7.21], [-1.42, 1.03, 7.7], [-2.83, 3.79, 7.77], [-1.42, 5.09, 8.12], [-2.84, 3.54, 9.61], [-2.83, 1.75, 10.08], [-1.42, 4.71, 10.05], [-2.83, 5.85, 10.56], [-1.42, 4.25, 11.9], [-1.42, 2.47, 12.41], [-2.83, 5.41, 12.41], [1.42, 6.56, 12.93], [-2.83, 4.94, 14.25], [-2.83, 3.15, 14.77], [1.42, 6.09, 14.77], [0.0, 7.24, 15.29], [-1.42, 5.62, 16.61], [-1.42, 3.83, 17.13], [0.0, 6.77, 17.13], [-1.42, 2.04, 17.65], [0.0, 6.3, 18.97], [-2.83, 4.51, 19.49], [-1.42, 1.57, 19.49], [-2.83, 2.73, 20.02], [-1.42, 1.11, 21.36], [-1.39, 5.2, 21.76], [-2.83, 2.25, 21.9], [-1.38, 3.47, 22.37], [-2.83, 1.93, 23.77], [-2.23, 1.28, 25.6], [-1.39, 3.13, 24.18], [-2.87, 4.18, 24.8], [-5.08, 3.01, 37.62], [-2.24, 1.53, 37.4], [-2.95, 3.74, 36.1], [-1.53, 6.68, 36.08], [-2.24, 1.54, 34.52], [-5.08, 3.01, 34.49], [-1.54, 6.68, 32.95], [-2.95, 3.74, 32.95], [-5.1, 3.02, 31.41], [-2.23, 1.53, 31.41], [-2.94, 3.72, 29.88], [-1.52, 6.68, 29.89], [-2.19, 1.49, 28.25], [-4.95, 3.02, 28.35], [-1.52, 6.68, 26.94], [-2.87, 3.79, 26.84], [-10.75, 5.95, 37.62], [-7.91, 4.47, 37.4], [-8.62, 6.68, 36.1], [-7.2, 9.62, 36.08], [-7.91, 4.48, 34.52], [-10.75, 5.95, 34.49], [-7.2, 9.62, 32.95], [-8.62, 6.68, 32.95], [-10.72, 5.93, 31.38], [-7.92, 4.48, 31.38], [-8.62, 6.7, 29.76], [-7.22, 9.64, 29.81], [-7.94, 4.53, 28.3], [-10.79, 5.93, 28.2], [-7.15, 9.82, 26.51], [-8.67, 6.67, 26.89], [-6.5, 7.42, 37.62], [-3.65, 5.94, 37.4], [-4.37, 8.15, 36.1], [-5.79, 5.21, 36.08], [-3.66, 5.95, 34.52], [-6.5, 7.42, 34.49], [-5.79, 5.21, 32.95], [-4.37, 8.15, 32.95], [-6.51, 7.43, 31.37], [-3.67, 5.94, 31.4], [-4.38, 8.14, 29.8], [-5.79, 5.23, 29.84], [-3.7, 5.91, 28.23], [-6.51, 7.44, 28.23], [-5.88, 4.83, 26.51], [-4.24, 8.17, 27.09], [-0.83, 4.48, 37.62], [-9.32, 8.89, 37.4], [1.3, 5.21, 36.1], [-0.12, 2.27, 36.08], [-9.33, 8.89, 34.52], [-0.83, 4.48, 34.49], [-0.12, 2.27, 32.95], [1.3, 5.21, 32.95], [-0.81, 4.47, 31.44], [-9.32, 8.89, 31.38], [1.34, 5.21, 29.8], [-0.12, 2.23, 29.84], [-9.3, 8.86, 28.24], [-0.87, 4.46, 28.38], [-0.06, 2.5, 26.69], [1.13, 5.02, 26.87]], "largest_force_eV_per_A": 0.059}, "notes_on_the_results": {"warnings": ["The joined cell has rearranged, moving an atom of Cu in CuAlO₂ by 2.0 Å, and another search could end elsewhere.", "The crystals have begun to react or mix, and the values include that. These atoms have lost at least half of their shortest bonds to their own crystal, and are bonded to the other: 1 Cu of CuAlO₂ (from O to Ti) and 1 Cu of CuAlO₂ (from O to W)."]}, "run_times": ["structure search with the learned potential PET-MAD and D3 (224 atoms): 617 s on 16 vCPUs (AMD EPYC).", "r²SCAN+rVV10 potentials and edges of a bulk crystal in our DFT code (4 atoms): 5 s on 16 vCPUs (AMD EPYC).", "HSE06 band edges of a bulk crystal in our DFT code (4 atoms): 6 s on 16 vCPUs (AMD EPYC).", "r²SCAN+rVV10 relaxation of a slab in our DFT code, 3 runs (64 to 224 atoms): 82 to 1,509 s each on 16 vCPUs (AMD EPYC, Intel Xeon).", "r²SCAN+rVV10 single point of a slab in our DFT code (224 atoms): 603 s on 60 vCPUs (Intel Xeon).", "r²SCAN+rVV10 single point of a slab in our DFT code, 2 runs (64 to 160 atoms): 42 to 249 s each on 16 vCPUs (AMD EPYC)."]}